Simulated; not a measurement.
{"material": "Fm-3m LaSe(100) on Pnma YF₃(010)", "family": "metals on semiconductors and insulators", "design": {"substrate": "YF3", "film": "LaSe", "fit": 1}, "method": "One abrupt interface between two stoichiometric slabs in vacuum, at 0 K, with the film strained to the substrate. Indices are on the axes of each space group's standard setting. Each crystal was relaxed beforehand in r²SCAN+rVV10 in VASP. The learned potential PET-MAD ranked its faces and endings, and with D3 chose the arrangement, and but for magnetic metals and some other magnets set the film's thinning and inner displacements and each slab's far face, which DFT holds as they are. r²SCAN+rVV10 in our DFT code (PAW, 480 eV, dipole correction) relaxed up to 6 Å on each side of the interface, and the same atoms of each slab alone, for up to three pairs of endings. The values are those of the pair with the highest work of separation less the cost of its two cuts, which is the potential's less what the bare slabs gain in DFT. Band edges are those of the unstrained bulk crystals in HSE06, plus any spin–orbit shift from r²SCAN in VASP, lined up by the atoms' potentials in each slab's middle, and followed to the interface along any field there.", "check_against_measurements": {"summary": "The barriers were compared with published measurements on 249 pairs, whatever face was measured and with a pair's two barriers related by its measured gap, and were 0.45 eV off for electrons and 0.53 for holes (root mean square), with the largest misses on wide gaps. Their differences between two substrates under one metal beat predicting none, though for electrons only narrowly without the gaps of over 5 eV, but those between two metals on one substrate didn't: they were 0.44 eV off against 0.38, though 70% of those measured at 0.2 eV or more had the right sign. The works were compared with those of 62 pairs, mostly from liquid drops on ceramics or glass and then raised by 28% (the median by which the solid metals' calculated surface energies exceed their liquids' measured surface tensions), and were 0.76 J/m² too high on average, most of all on nitrides, SiC and diamond, and their differences were worse than predicting none (1.04 against 0.54 J/m²). The dipole is unchecked. Where two metals' barriers were calculated to differ by 0.65 eV or more, the measured difference was typically a third of that, so a ranking of metals is the calculation's, and may not hold in real contacts. The 25 electron barriers that were calculated at 0.6 eV or less, with 1.5 eV or more for holes, were 0.5 eV too low on average. About a fifth of the library was added after this comparison: most of its magnets, ordered alloys and semimetals, every crystal of over 24 atoms, and those with Pr, Nd or a noble gas. Eleven electron barriers with those metals, seven of them Cr's, were then 0.77 eV off, or 0.43 without Cr on BN, which was 2.2 eV too low. Three more were stopped unfinished.", "properties": {"electron barrier": {"bar": "missed, with an error in a change of substrate of 0.63 eV, against a bar of 0.40 and 1.31 for predicting no change", "least_change_taken_as_resolved": "0.65 eV"}, "hole barrier": {"bar": "missed, with an error in a change of substrate of 0.80 eV, against a bar of 0.40 and 1.71 for predicting no change", "least_change_taken_as_resolved": "0.8 eV"}}, "failed": {"a barrier's change between two metals on one substrate": "an error of 0.44 eV, against a bar of 0.40 and 0.38 for predicting no change", "work of separation": "an error in a change of 1.04 J/m², against a bar of 0.45 and 0.54 for predicting no change"}}, "known_limit": "Against measurements of liquid metals on crystals with a gap, this method's works of separation did worse than predicting no change. They are those of ideal, clean faces, and can be many times the measured ones, above all on diamond, SiC and nitrides.", "warnings": ["Nothing tests how far the two crystals would react in time, or whether this interface could be grown. Other faces, endings or oxygen contents can give very different values."], "substrate": {"formula": "YF3", "space_group": "Pnma", "lattice_lengths_A": [6.37, 6.835, 4.34], "face": "(010)", "cells_in_the_ending": 1, "outer_planes_before_relaxing": "F₂, Y₂F₂ at 1.3 Å, F₂ at 2.6 Å", "on_the_relaxed_bare_face": "each element's outermost atom lies at a depth of 0.0 Å for F and 1.3 Å for Y", "hse06_gap_eV": 10.31, "r2scan_rvv10_gap_without_spin_orbit_coupling_eV": 8.72, "spin_orbit_coupling_included": true, "bare_ionisation_energy_eV": 10.79, "bare_electron_affinity_eV": 0.48}, "film": {"formula": "LaSe", "space_group": "Fm-3m", "lattice_lengths_A": [6.083, 6.083, 6.083], "face": "(100)", "cells_in_the_ending": 1, "outer_planes_before_relaxing": "LaSe, LaSe at 3.0 Å", "on_the_relaxed_bare_face": "each element's outermost atom lies at a depth of 0.0 Å for Se and 0.3 Å for La", "note": "The lattice lengths are the unstrained crystal's, and the bare levels the strained film's.", "bare_work_function_eV": 2.27}, "fit": "3 cells of LaSe(100) on 2 of YF₃(010), with [011] along [001], in 55.3 Å² and 120 atoms; the film is strained by +0.9% and −1.3% in the plane and +0.3% along its normal", "values": {"electron_barrier_eV": 1.86, "hole_barrier_eV": 8.45, "work_of_separation_J_per_m2": 0.57, "shortest_distance_across_A": 2.58, "interface_dipole_eV": -0.07}, "standard_errors": {}, "definitions": {"electron_barrier_eV": "The substrate's conduction edge less the Fermi level.", "hole_barrier_eV": "The Fermi level less the substrate's valence edge.", "work_of_separation_J_per_m2": "The energy to part the interface into two relaxed slabs, with the film still strained.", "shortest_distance_across_A": "The shortest distance between an atom of the substrate and one of the film.", "interface_dipole_eV": "How far joining raises the film's levels against the substrate's, from where a common vacuum level puts them."}, "search": ["the learned potential PET-MAD, with D3's dispersion, relaxed 32 placings, and has a work of separation of 0.88 J/m² for this one", "YF₃ ends, before relaxing and in one cell of its face, in F₂, Y₂F₂ at 1.3 Å, F₂ at 2.6 Å", "LaSe ends, before relaxing and in one cell of its face, in LaSe, LaSe at 3.0 Å"], "other_endings": [], "bonding": "shortest distance across 2.58 Å (La–F, the film's atom first); contacts within 1.17 times their covalent radii and 0.7 Å of both atoms' shortest: La–F 7.2 per nm² at 2.58–2.87 Å, Se–Y 1.8 per nm² at 3.56 Å", "structure": {"cell_A": [[4.34, 0.0, 0.0], [0.0, 12.739, 0.0], [0.0, 0.0, 44.8]], "symbols": "F F Y Y F F F F F F Y Y F F F F F F Y Y F F F F F F Y Y F F F F F F Y Y F F F F F F Y Y F F F F F F Y Y F F F F F F Y Y F F F F F F Y Y F F F F F F Y Y F F F F F F Y Y F F F F F F Y Y F F F F La Se La Se La Se La Se La Se La Se La Se La Se La Se La Se La Se La Se", "substrate_atoms": 96, "positions_from_the_learned_potential_A": [[2.77, 4.19, 6.69], [3.74, 1.01, 6.69], [4.0, 5.56, 7.95], [2.51, 2.38, 7.96], [0.45, 3.32, 7.91], [1.73, 0.13, 7.91], [3.79, 1.05, 9.27], [2.72, 4.24, 9.27], [0.52, 5.33, 10.11], [1.65, 2.14, 10.11], [0.27, 0.84, 11.4], [1.89, 4.02, 11.4], [3.97, 3.05, 11.41], [2.54, 6.23, 11.41], [1.66, 2.13, 12.69], [0.51, 5.31, 12.69], [2.68, 4.24, 13.55], [3.83, 1.06, 13.55], [4.07, 5.54, 14.83], [2.44, 2.35, 14.83], [0.37, 3.32, 14.83], [1.8, 0.13, 14.83], [3.83, 1.06, 16.1], [2.68, 4.24, 16.1], [0.51, 5.31, 16.97], [1.66, 2.13, 16.97], [0.27, 0.83, 18.24], [1.9, 4.02, 18.24], [3.97, 3.05, 18.24], [2.54, 6.24, 18.24], [1.66, 2.13, 19.52], [0.51, 5.31, 19.52], [2.68, 4.24, 20.38], [3.83, 1.06, 20.38], [4.07, 5.53, 21.59], [2.43, 2.32, 21.6], [0.36, 3.3, 21.7], [1.81, 0.11, 21.7], [3.84, 1.02, 22.97], [2.65, 4.24, 22.9], [0.47, 5.31, 23.81], [1.66, 2.1, 23.82], [0.3, 0.87, 25.07], [1.87, 4.02, 24.95], [3.88, 3.05, 25.07], [2.58, 6.25, 25.13], [1.46, 2.39, 26.45], [0.68, 5.22, 26.42], [2.77, 10.56, 6.69], [3.74, 7.38, 6.69], [4.0, 11.93, 7.95], [2.51, 8.74, 7.96], [0.45, 9.69, 7.91], [1.73, 6.5, 7.91], [3.79, 7.42, 9.27], [2.72, 10.61, 9.27], [0.52, 11.7, 10.11], [1.65, 8.51, 10.11], [0.27, 7.21, 11.4], [1.89, 10.39, 11.4], [3.97, 9.42, 11.41], [2.54, 12.6, 11.41], [1.66, 8.5, 12.69], [0.51, 11.68, 12.69], [2.68, 10.61, 13.55], [3.83, 7.43, 13.55], [4.07, 11.91, 14.83], [2.44, 8.72, 14.83], [0.37, 9.69, 14.83], [1.8, 6.5, 14.83], [3.83, 7.43, 16.1], [2.68, 10.61, 16.1], [0.51, 11.68, 16.97], [1.66, 8.5, 16.97], [0.27, 7.2, 18.24], [1.9, 10.39, 18.24], [3.97, 9.42, 18.24], [2.54, 12.61, 18.24], [1.66, 8.5, 19.52], [0.51, 11.68, 19.52], [2.68, 10.61, 20.38], [3.83, 7.43, 20.38], [4.08, 11.88, 21.63], [2.43, 8.72, 21.63], [0.36, 9.68, 21.72], [1.8, 6.51, 21.71], [3.83, 7.44, 22.97], [2.68, 10.6, 23.02], [0.53, 11.68, 23.92], [1.65, 8.52, 23.91], [0.29, 7.17, 25.05], [1.87, 10.39, 25.14], [3.91, 9.44, 25.25], [2.62, 12.65, 25.24], [1.45, 8.42, 26.52], [0.68, 11.87, 26.53], [3.23, 10.21, 37.82], [1.06, 12.33, 38.11], [1.06, 12.33, 34.96], [3.23, 10.2, 34.92], [3.22, 10.2, 31.92], [1.06, 12.33, 31.94], [1.05, 12.3, 29.0], [3.21, 10.21, 28.77], [3.23, 5.96, 37.82], [1.06, 8.08, 38.11], [1.06, 8.08, 34.96], [3.23, 5.96, 34.92], [3.23, 5.96, 31.94], [1.06, 8.07, 31.95], [1.06, 8.1, 29.01], [3.19, 5.98, 28.84], [3.23, 1.71, 37.82], [1.06, 3.84, 38.11], [1.06, 3.83, 34.96], [3.23, 1.71, 34.92], [3.23, 1.7, 31.93], [1.06, 3.83, 31.82], [1.01, 3.83, 28.79], [3.26, 1.67, 28.81]], "relaxed_positions_A": [[2.77, 4.19, 6.69], [3.74, 1.01, 6.69], [4.0, 5.56, 7.95], [2.51, 2.38, 7.96], [0.45, 3.32, 7.91], [1.73, 0.13, 7.91], [3.79, 1.05, 9.27], [2.72, 4.24, 9.27], [0.52, 5.33, 10.11], [1.65, 2.14, 10.11], [0.27, 0.84, 11.4], [1.89, 4.02, 11.4], [3.97, 3.05, 11.41], [2.54, 6.23, 11.41], [1.66, 2.13, 12.69], [0.51, 5.31, 12.69], [2.68, 4.24, 13.55], [3.83, 1.06, 13.55], [4.07, 5.54, 14.83], [2.44, 2.35, 14.83], [0.37, 3.32, 14.83], [1.8, 0.13, 14.83], [3.83, 1.06, 16.1], [2.68, 4.24, 16.1], [0.51, 5.31, 16.97], [1.66, 2.13, 16.97], [0.27, 0.83, 18.24], [1.9, 4.02, 18.24], [3.97, 3.05, 18.24], [2.54, 6.24, 18.24], [1.66, 2.13, 19.52], [0.51, 5.31, 19.52], [2.68, 4.24, 20.38], [3.83, 1.06, 20.38], [4.06, 5.55, 21.64], [2.45, 2.34, 21.64], [0.37, 3.32, 21.65], [1.8, 0.12, 21.66], [3.83, 1.03, 22.95], [2.66, 4.25, 22.88], [0.51, 5.32, 23.75], [1.64, 2.1, 23.76], [0.3, 0.87, 25.1], [1.89, 4.02, 24.98], [3.87, 3.04, 24.98], [2.57, 6.24, 25.06], [1.44, 2.36, 26.35], [0.63, 5.21, 26.31], [2.77, 10.56, 6.69], [3.74, 7.38, 6.69], [4.0, 11.93, 7.95], [2.51, 8.74, 7.96], [0.45, 9.69, 7.91], [1.73, 6.5, 7.91], [3.79, 7.42, 9.27], [2.72, 10.61, 9.27], [0.52, 11.7, 10.11], [1.65, 8.51, 10.11], [0.27, 7.21, 11.4], [1.89, 10.39, 11.4], [3.97, 9.42, 11.41], [2.54, 12.6, 11.41], [1.66, 8.5, 12.69], [0.51, 11.68, 12.69], [2.68, 10.61, 13.55], [3.83, 7.43, 13.55], [4.07, 11.91, 14.83], [2.44, 8.72, 14.83], [0.37, 9.69, 14.83], [1.8, 6.5, 14.83], [3.83, 7.43, 16.1], [2.68, 10.61, 16.1], [0.51, 11.68, 16.97], [1.66, 8.5, 16.97], [0.27, 7.2, 18.24], [1.9, 10.39, 18.24], [3.97, 9.42, 18.24], [2.54, 12.61, 18.24], [1.66, 8.5, 19.52], [0.51, 11.68, 19.52], [2.68, 10.61, 20.38], [3.83, 7.43, 20.38], [4.07, 11.9, 21.69], [2.44, 8.74, 21.69], [0.37, 9.69, 21.67], [1.79, 6.53, 21.66], [3.82, 7.44, 22.95], [2.7, 10.6, 23.0], [0.57, 11.68, 23.87], [1.62, 8.53, 23.85], [0.29, 7.14, 25.09], [1.87, 10.37, 25.22], [3.91, 9.43, 25.18], [2.63, 12.64, 25.17], [1.5, 8.42, 26.41], [0.67, 11.87, 26.44], [3.2, 10.21, 37.71], [1.03, 12.33, 38.01], [1.03, 12.33, 34.85], [3.2, 10.2, 34.81], [3.2, 10.2, 31.75], [1.03, 12.33, 31.88], [1.04, 12.28, 28.95], [3.19, 10.21, 28.53], [3.2, 5.96, 37.71], [1.03, 8.08, 38.01], [1.03, 8.08, 34.85], [3.2, 5.96, 34.81], [3.2, 5.97, 31.8], [1.03, 8.07, 31.87], [1.04, 8.13, 28.94], [3.18, 6.0, 28.68], [3.2, 1.72, 37.71], [1.03, 3.84, 38.01], [1.03, 3.83, 34.85], [3.2, 1.71, 34.81], [3.21, 1.7, 31.81], [1.04, 3.83, 31.76], [1.01, 3.84, 28.77], [3.25, 1.66, 28.68]], "largest_force_eV_per_A": 0.053}, "run_times": ["structure search with the learned potential PET-MAD and D3 (120 atoms): 203 s on 16 vCPUs (AMD EPYC).", "r²SCAN+rVV10 potentials and edges of a bulk crystal in our DFT code (16 atoms): 5 s on 16 vCPUs (AMD EPYC).", "HSE06 band edges of a bulk crystal in our DFT code (16 atoms): 9 s on 16 vCPUs (Intel Xeon).", "r²SCAN+rVV10 relaxation of a slab in our DFT code, 3 runs (24 to 120 atoms): 31 to 839 s each on 16 vCPUs (Intel Xeon).", "r²SCAN+rVV10 single point of a slab in our DFT code, 3 runs (24 to 120 atoms): 43 to 263 s each on 16 vCPUs (AMD EPYC, Intel Xeon)."]}